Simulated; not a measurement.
{"formula": "Sr6Ta2O11", "space_group": "P1", "property": "infrared spectrum", "method": {"name": "r²SCAN, from the harmonic vibrations at Γ and the Born charges", "program": "dft", "known_error": "In our tests of r²SCAN on 200 measured infrared and Raman lines of 41 crystals, half of the frequencies were within 1.6% and nine in ten within 7%, soft ones worst, but no intensity was compared with a measurement."}, "notes": ["By symmetry, the optical modes are 111A, seen in both Raman and infrared spectra.", "Only a few kinds of bond are examined in naming a mode's motion, so it may also stretch others.", "The lines are at their harmonic, transverse frequencies. Stability away from Γ wasn't calculated. Intensities are areas, averaged over directions and for a mole of the formula as it's written. A relative one has the largest as 100. Only the main shares of the kinetic energy are given.", "The values leave out spin–orbit coupling.", "The remaining notes are on the crystal's structure and ground state.", "In a wide-gap oxide of Ti, V, Nb, Ta, Mo or W, the gap in r²SCAN is typically 0 to 15% below the measured edge of absorption, by our tests."], "structure": {"cell": {"a": 5.954, "b": 5.966, "c": 19.298, "alpha": 81.73, "beta": 82.44, "gamma": 60.07}, "sites": [["Sr", "1a", 0, 0, 0], ["Sr", "1a", 0.0256, 0.0806, 0.8167], ["Sr", "1a", 0.1771, 0.2619, 0.4031], ["Sr", "1a", 0.227, 0.3584, 0.2198], ["Sr", "1a", 0.3083, 0.3153, 0.031], ["Sr", "1a", 0.3883, 0.4431, 0.6894], ["Sr", "1a", 0.4731, 0.588, 0.5004], ["Sr", "1a", 0.5251, 0.634, 0.318], ["Sr", "1a", 0.6629, 0.7177, 0.9021], ["Sr", "1a", 0.6915, 0.7953, 0.7196], ["Sr", "1a", 0.8275, 0.8898, 0.53], ["Sr", "1a", 0.8763, 0.0434, 0.1891], ["Ta", "1a", 0.0281, 0.2448, 0.6099], ["Ta", "1a", 0.3413, 0.3997, 0.8602], ["Ta", "1a", 0.6735, 0.6795, 0.1099], ["Ta", "1a", 0.8482, 0.9567, 0.3596], ["O", "1a", 0.004, 0.6796, 0.1099], ["O", "1a", 0.0535, 0.5185, 0.796], ["O", "1a", 0.0815, 0.0699, 0.2971], ["O", "1a", 0.0965, 0.6712, 0.9241], ["O", "1a", 0.1481, 0.7036, 0.4169], ["O", "1a", 0.1602, 0.061, 0.5296], ["O", "1a", 0.1858, 0.4721, 0.5815], ["O", "1a", 0.2167, 0.1076, 0.6906], ["O", "1a", 0.2324, 0.1551, 0.9129], ["O", "1a", 0.4445, 0.6447, 0.8031], ["O", "1a", 0.4839, 0.8052, 0.0295], ["O", "1a", 0.5164, 0.0378, 0.1381], ["O", "1a", 0.5402, 0.5542, 0.1903], ["O", "1a", 0.5434, 0.2004, 0.3057], ["O", "1a", 0.5893, 0.1205, 0.7991], ["O", "1a", 0.6265, 0.2902, 0.925], ["O", "1a", 0.6256, 0.8415, 0.4226], ["O", "1a", 0.6985, 0.5753, 0.6103], ["O", "1a", 0.7523, 0.239, 0.4221], ["O", "1a", 0.8009, 0.0872, 0.6374], ["O", "1a", 0.8986, 0.3212, 0.0817], ["O", "1a", 0.9287, 0.6892, 0.2947]], "relaxed_in": "r²SCAN", "starting_structure": "a guess, made by putting other elements into another crystal's structure, and relaxing or resizing it with learned potentials"}, "values": {"infrared_active_lines": 111, "strongest_line_cm-1": 315, "its_intensity_km_per_mol": 1631, "total_intensity_km_per_mol": 15063, "highest_polar_longitudinal_frequency_cm-1": 801, "lines": [{"frequency_cm-1": 43, "symmetry": "A", "relative_intensity": 0, "raman_active": true, "kinetic_energy": "Sr 54%, Ta 31%"}, {"frequency_cm-1": 45, "symmetry": "A", "relative_intensity": 0, "raman_active": true, "kinetic_energy": "Sr 56%, Ta 30%"}, {"frequency_cm-1": 51, "symmetry": "A", "relative_intensity": 0, "raman_active": true, "kinetic_energy": "Sr 48%, Ta 35%, O 17%"}, {"frequency_cm-1": 53, "symmetry": "A", "relative_intensity": 0, "raman_active": true, "kinetic_energy": "Sr 48%, Ta 36%, O 16%"}, {"frequency_cm-1": 77, "symmetry": "A", "relative_intensity": 1, "raman_active": true, "kinetic_energy": "Sr 48%, Ta 36%, O 16%"}, {"frequency_cm-1": 82, "symmetry": "A", "relative_intensity": 2, "raman_active": true, "kinetic_energy": "Sr 55%, Ta 30%"}, {"frequency_cm-1": 84, "symmetry": "A", "relative_intensity": 0, "raman_active": true, "kinetic_energy": "Sr 62%, Ta 20%, O 18%"}, {"frequency_cm-1": 89, "symmetry": "A", "relative_intensity": 0, "raman_active": true, "kinetic_energy": "Sr 82%"}, {"frequency_cm-1": 91, "symmetry": "A", "relative_intensity": 0, "raman_active": true, "kinetic_energy": "Sr 82%"}, {"frequency_cm-1": 95, "symmetry": "A", "relative_intensity": 0, "raman_active": true, "kinetic_energy": "Sr 82%"}, {"frequency_cm-1": 100, "symmetry": "A", "relative_intensity": 0, "raman_active": true, "kinetic_energy": "Sr 59%, Ta 28%"}, {"frequency_cm-1": 102, "symmetry": "A", "relative_intensity": 0, "raman_active": true, "kinetic_energy": "Sr 60%, Ta 29%"}, {"frequency_cm-1": 105, "symmetry": "A", "relative_intensity": 0, "raman_active": true, "kinetic_energy": "Sr 69%, Ta 22%"}, {"frequency_cm-1": 106, "symmetry": "A", "relative_intensity": 0, "raman_active": true, "kinetic_energy": "Sr 75%, Ta 16%"}, {"frequency_cm-1": 111, "symmetry": "A", "relative_intensity": 1, "raman_active": true, "kinetic_energy": "Sr 62%, Ta 22%, O 17%"}, {"frequency_cm-1": 113, "symmetry": "A", "relative_intensity": 1, "raman_active": true, "kinetic_energy": "Sr 75%"}, {"frequency_cm-1": 120, "symmetry": "A", "relative_intensity": 0, "raman_active": true, "kinetic_energy": "Sr 64%, Ta 19%, O 17%"}, {"frequency_cm-1": 124, "symmetry": "A", "relative_intensity": 0, "raman_active": true, "kinetic_energy": "Sr 63%, Ta 24%"}, {"frequency_cm-1": 126, "symmetry": "A", "relative_intensity": 2, "raman_active": true, "kinetic_energy": "Sr 79%"}, {"frequency_cm-1": 131, "symmetry": "A", "relative_intensity": 3, "raman_active": true, "kinetic_energy": "Sr 67%, O 22%"}, {"frequency_cm-1": 133, "symmetry": "A", "relative_intensity": 6, "raman_active": true, "kinetic_energy": "Sr 61%, Ta 25%"}, {"frequency_cm-1": 135, "symmetry": "A", "relative_intensity": 2, "raman_active": true, "kinetic_energy": "Sr 82%"}, {"frequency_cm-1": 137, "symmetry": "A", "relative_intensity": 0, "raman_active": true, "kinetic_energy": "Sr 71%, O 18%"}, {"frequency_cm-1": 140, "symmetry": "A", "relative_intensity": 2, "raman_active": true, "kinetic_energy": "Sr 82%"}, {"frequency_cm-1": 140, "symmetry": "A", "relative_intensity": 6, "raman_active": true, "kinetic_energy": "Sr 67%, Ta 23%"}, {"frequency_cm-1": 142, "symmetry": "A", "relative_intensity": 7, "raman_active": true, "kinetic_energy": "Ta 40%, Sr 39%, O 21%"}, {"frequency_cm-1": 146, "symmetry": "A", "relative_intensity": 4, "raman_active": true, "kinetic_energy": "Sr 75%, O 18%"}, {"frequency_cm-1": 149, "symmetry": "A", "relative_intensity": 2, "raman_active": true, "kinetic_energy": "Sr 89%"}, {"frequency_cm-1": 151, "symmetry": "A", "relative_intensity": 1, "raman_active": true, "kinetic_energy": "Sr 77%, O 17%"}, {"frequency_cm-1": 152, "symmetry": "A", "relative_intensity": 2, "raman_active": true, "kinetic_energy": "Sr 65%, O 19%, Ta 16%"}, {"frequency_cm-1": 156, "symmetry": "A", "relative_intensity": 9, "raman_active": true, "kinetic_energy": "Sr 66%, O 18%, Ta 16%"}, {"frequency_cm-1": 156, "symmetry": "A", "relative_intensity": 2, "raman_active": true, "kinetic_energy": "Sr 61%, O 28%"}, {"frequency_cm-1": 158, "symmetry": "A", "relative_intensity": 5, "raman_active": true, "kinetic_energy": "Sr 71%, O 21%"}, {"frequency_cm-1": 159, "symmetry": "A", "relative_intensity": 2, "raman_active": true, "kinetic_energy": "Sr 60%, O 39%"}, {"frequency_cm-1": 162, "symmetry": "A", "relative_intensity": 0, "raman_active": true, "kinetic_energy": "Sr 76%, O 18%"}, {"frequency_cm-1": 165, "symmetry": "A", "relative_intensity": 6, "raman_active": true, "kinetic_energy": "Sr 72%, O 22%"}, {"frequency_cm-1": 168, "symmetry": "A", "relative_intensity": 2, "raman_active": true, "kinetic_energy": "Sr 61%, O 33%"}, {"frequency_cm-1": 169, "symmetry": "A", "relative_intensity": 6, "raman_active": true, "kinetic_energy": "Sr 65%, O 27%"}, {"frequency_cm-1": 171, "symmetry": "A", "relative_intensity": 5, "raman_active": true, "kinetic_energy": "Sr 53%, O 35%"}, {"frequency_cm-1": 172, "symmetry": "A", "relative_intensity": 6, "raman_active": true, "kinetic_energy": "Sr 63%, O 25%"}, {"frequency_cm-1": 178, "symmetry": "A", "relative_intensity": 0, "raman_active": true, "kinetic_energy": "Sr 60%, O 34%"}, {"frequency_cm-1": 180, "symmetry": "A", "relative_intensity": 13, "raman_active": true, "kinetic_energy": "Sr 68%, O 22%"}, {"frequency_cm-1": 182, "symmetry": "A", "relative_intensity": 5, "raman_active": true, "kinetic_energy": "Sr 76%, O 21%"}, {"frequency_cm-1": 187, "symmetry": "A", "relative_intensity": 12, "raman_active": true, "kinetic_energy": "Sr 56%, O 36%"}, {"frequency_cm-1": 190, "symmetry": "A", "relative_intensity": 2, "raman_active": true, "kinetic_energy": "O 53%, Sr 43%"}, {"frequency_cm-1": 192, "symmetry": "A", "relative_intensity": 4, "raman_active": true, "kinetic_energy": "Sr 57%, O 38%"}, {"frequency_cm-1": 195, "symmetry": "A", "relative_intensity": 6, "raman_active": true, "kinetic_energy": "O 51%, Sr 40%"}, {"frequency_cm-1": 198, "symmetry": "A", "relative_intensity": 5, "raman_active": true, "kinetic_energy": "O 64%, Sr 26%"}, {"frequency_cm-1": 201, "symmetry": "A", "relative_intensity": 2, "raman_active": true, "kinetic_energy": "O 70%, Sr 23%"}, {"frequency_cm-1": 205, "symmetry": "A", "relative_intensity": 5, "raman_active": true, "kinetic_energy": "O 46%, Sr 39%, Ta 15%"}, {"frequency_cm-1": 208, "symmetry": "A", "relative_intensity": 8, "raman_active": true, "kinetic_energy": "O 48%, Sr 44%"}, {"frequency_cm-1": 212, "symmetry": "A", "relative_intensity": 0, "raman_active": true, "kinetic_energy": "O 53%, Sr 44%"}, {"frequency_cm-1": 216, "symmetry": "A", "relative_intensity": 0, "raman_active": true, "kinetic_energy": "O 64%, Sr 34%"}, {"frequency_cm-1": 219, "symmetry": "A", "relative_intensity": 0, "raman_active": true, "kinetic_energy": "O 72%, Sr 18%"}, {"frequency_cm-1": 224, "symmetry": "A", "relative_intensity": 0, "raman_active": true, "kinetic_energy": "O 69%, Sr 19%"}, {"frequency_cm-1": 228, "symmetry": "A", "relative_intensity": 0, "raman_active": true, "kinetic_energy": "O 85%"}, {"frequency_cm-1": 236, "symmetry": "A", "relative_intensity": 0, "raman_active": true, "kinetic_energy": "Sr 59%, O 21%, Ta 20%"}, {"frequency_cm-1": 244, "symmetry": "A", "relative_intensity": 2, "raman_active": true, "kinetic_energy": "O 88%", "motion": "bends TaO₆ groups"}, {"frequency_cm-1": 253, "symmetry": "A", "relative_intensity": 1, "raman_active": true, "kinetic_energy": "O 93%", "motion": "bends TaO₆ groups"}, {"frequency_cm-1": 259, "symmetry": "A", "relative_intensity": 8, "raman_active": true, "kinetic_energy": "O 89%", "motion": "bends TaO₆ groups"}, {"frequency_cm-1": 264, "symmetry": "A", "relative_intensity": 2, "raman_active": true, "kinetic_energy": "O 92%"}, {"frequency_cm-1": 266, "symmetry": "A", "relative_intensity": 0, "raman_active": true, "kinetic_energy": "O 90%", "motion": "bends TaO₆ groups"}, {"frequency_cm-1": 269, "symmetry": "A", "relative_intensity": 5, "raman_active": true, "kinetic_energy": "O 91%"}, {"frequency_cm-1": 272, "symmetry": "A", "relative_intensity": 8, "raman_active": true, "kinetic_energy": "O 89%", "motion": "bends TaO₆ groups"}, {"frequency_cm-1": 280, "symmetry": "A", "relative_intensity": 9, "raman_active": true, "kinetic_energy": "O 89%", "motion": "bends TaO₆ groups"}, {"frequency_cm-1": 290, "symmetry": "A", "relative_intensity": 12, "raman_active": true, "kinetic_energy": "O 78%, Ta 16%"}, {"frequency_cm-1": 293, "symmetry": "A", "relative_intensity": 65, "raman_active": true, "kinetic_energy": "O 76%, Ta 21%", "motion": "bends TaO₆ groups"}, {"frequency_cm-1": 297, "symmetry": "A", "relative_intensity": 22, "raman_active": true, "kinetic_energy": "O 84%"}, {"frequency_cm-1": 298, "symmetry": "A", "relative_intensity": 34, "raman_active": true, "kinetic_energy": "O 85%"}, {"frequency_cm-1": 305, "symmetry": "A", "relative_intensity": 30, "raman_active": true, "kinetic_energy": "O 82%", "motion": "bends TaO₆ groups"}, {"frequency_cm-1": 310, "symmetry": "A", "relative_intensity": 64, "raman_active": true, "kinetic_energy": "O 84%"}, {"frequency_cm-1": 315, "symmetry": "A", "relative_intensity": 100, "raman_active": true, "kinetic_energy": "O 79%, Ta 19%"}, {"frequency_cm-1": 328, "symmetry": "A", "relative_intensity": 2, "raman_active": true, "kinetic_energy": "O 82%, Ta 17%", "motion": "bends TaO₅ groups"}, {"frequency_cm-1": 330, "symmetry": "A", "relative_intensity": 11, "raman_active": true, "kinetic_energy": "O 82%, Ta 17%", "motion": "bends TaO₅ groups"}, {"frequency_cm-1": 335, "symmetry": "A", "relative_intensity": 6, "raman_active": true, "kinetic_energy": "O 83%, Ta 16%", "motion": "bends TaO₅ groups"}, {"frequency_cm-1": 337, "symmetry": "A", "relative_intensity": 11, "raman_active": true, "kinetic_energy": "O 84%", "motion": "bends TaO₅ groups"}, {"frequency_cm-1": 378, "symmetry": "A", "relative_intensity": 2, "raman_active": true, "kinetic_energy": "O 95%", "motion": "bends TaO₅ groups"}, {"frequency_cm-1": 384, "symmetry": "A", "relative_intensity": 6, "raman_active": true, "kinetic_energy": "O 93%"}, {"frequency_cm-1": 393, "symmetry": "A", "relative_intensity": 2, "raman_active": true, "kinetic_energy": "O 98%", "motion": "bends TaO₆ groups"}, {"frequency_cm-1": 395, "symmetry": "A", "relative_intensity": 0, "raman_active": true, "kinetic_energy": "O 99%", "motion": "bends TaO₆ groups"}, {"frequency_cm-1": 396, "symmetry": "A", "relative_intensity": 3, "raman_active": true, "kinetic_energy": "O 98%"}, {"frequency_cm-1": 397, "symmetry": "A", "relative_intensity": 0, "raman_active": true, "kinetic_energy": "O 99%", "motion": "bends TaO₆ groups"}, {"frequency_cm-1": 399, "symmetry": "A", "relative_intensity": 1, "raman_active": true, "kinetic_energy": "O 99%", "motion": "bends TaO₆ groups"}, {"frequency_cm-1": 401, "symmetry": "A", "relative_intensity": 4, "raman_active": true, "kinetic_energy": "O 98%", "motion": "bends TaO₆ groups"}, {"frequency_cm-1": 415, "symmetry": "A", "relative_intensity": 1, "raman_active": true, "kinetic_energy": "O 95%", "motion": "bends TaO₆ groups"}, {"frequency_cm-1": 429, "symmetry": "A", "relative_intensity": 0, "raman_active": true, "kinetic_energy": "O 97%", "motion": "bends TaO₆ groups"}, {"frequency_cm-1": 437, "symmetry": "A", "relative_intensity": 0, "raman_active": true, "kinetic_energy": "O 97%", "motion": "bends TaO₆ groups"}, {"frequency_cm-1": 470, "symmetry": "A", "relative_intensity": 11, "raman_active": true, "kinetic_energy": "O 98%", "motion": "bends TaO₅ groups"}, {"frequency_cm-1": 476, "symmetry": "A", "relative_intensity": 4, "raman_active": true, "kinetic_energy": "O 99%", "motion": "bends TaO₅ groups"}, {"frequency_cm-1": 487, "symmetry": "A", "relative_intensity": 21, "raman_active": true, "kinetic_energy": "O 98%", "motion": "stretches Ta–O antisymmetrically"}, {"frequency_cm-1": 492, "symmetry": "A", "relative_intensity": 24, "raman_active": true, "kinetic_energy": "O 98%", "motion": "stretches Ta–O antisymmetrically"}, {"frequency_cm-1": 501, "symmetry": "A", "relative_intensity": 27, "raman_active": true, "kinetic_energy": "O 98%", "motion": "stretches Ta–O antisymmetrically"}, {"frequency_cm-1": 512, "symmetry": "A", "relative_intensity": 32, "raman_active": true, "kinetic_energy": "O 98%", "motion": "stretches Ta–O antisymmetrically"}, {"frequency_cm-1": 518, "symmetry": "A", "relative_intensity": 10, "raman_active": true, "kinetic_energy": "O 99%", "motion": "stretches Ta–O antisymmetrically"}, {"frequency_cm-1": 522, "symmetry": "A", "relative_intensity": 34, "raman_active": true, "kinetic_energy": "O 98%", "motion": "stretches Ta–O antisymmetrically"}, {"frequency_cm-1": 533, "symmetry": "A", "relative_intensity": 10, "raman_active": true, "kinetic_energy": "O 98%", "motion": "stretches Ta–O antisymmetrically"}, {"frequency_cm-1": 534, "symmetry": "A", "relative_intensity": 9, "raman_active": true, "kinetic_energy": "O 98%", "motion": "stretches Ta–O antisymmetrically"}, {"frequency_cm-1": 537, "symmetry": "A", "relative_intensity": 10, "raman_active": true, "kinetic_energy": "O 99%", "motion": "stretches Ta–O antisymmetrically"}, {"frequency_cm-1": 546, "symmetry": "A", "relative_intensity": 37, "raman_active": true, "kinetic_energy": "O 97%", "motion": "stretches Ta–O antisymmetrically"}, {"frequency_cm-1": 551, "symmetry": "A", "relative_intensity": 4, "raman_active": true, "kinetic_energy": "O 99%", "motion": "stretches Ta–O antisymmetrically"}, {"frequency_cm-1": 557, "symmetry": "A", "relative_intensity": 3, "raman_active": true, "kinetic_energy": "O 99%", "motion": "stretches Ta–O antisymmetrically"}, {"frequency_cm-1": 590, "symmetry": "A", "relative_intensity": 64, "raman_active": true, "kinetic_energy": "O 95%", "motion": "stretches Ta–O antisymmetrically"}, {"frequency_cm-1": 620, "symmetry": "A", "relative_intensity": 20, "raman_active": true, "kinetic_energy": "O 94%", "motion": "stretches Ta–O antisymmetrically"}, {"frequency_cm-1": 623, "symmetry": "A", "relative_intensity": 9, "raman_active": true, "kinetic_energy": "O 94%", "motion": "stretches Ta–O antisymmetrically"}, {"frequency_cm-1": 660, "symmetry": "A", "relative_intensity": 0, "raman_active": true, "kinetic_energy": "O 91%", "motion": "stretches Ta–O antisymmetrically"}, {"frequency_cm-1": 715, "symmetry": "A", "relative_intensity": 19, "raman_active": true, "kinetic_energy": "O 90%", "motion": "stretches Ta–O antisymmetrically"}, {"frequency_cm-1": 743, "symmetry": "A", "relative_intensity": 1, "raman_active": true, "kinetic_energy": "O 89%", "motion": "stretches Ta–O antisymmetrically"}, {"frequency_cm-1": 747, "symmetry": "A", "relative_intensity": 0, "raman_active": true, "kinetic_energy": "O 99%", "motion": "stretches Ta–O symmetrically"}, {"frequency_cm-1": 749, "symmetry": "A", "relative_intensity": 0, "raman_active": true, "kinetic_energy": "O 99%", "motion": "stretches Ta–O symmetrically"}, {"frequency_cm-1": 796, "symmetry": "A", "relative_intensity": 2, "raman_active": true, "kinetic_energy": "O 99%", "motion": "stretches Ta–O symmetrically"}, {"frequency_cm-1": 797, "symmetry": "A", "relative_intensity": 3, "raman_active": true, "kinetic_energy": "O 99%", "motion": "stretches Ta–O symmetrically"}]}, "ground_state": {"method": "r²SCAN", "program": "dft", "energy_above_hull_meV_per_atom": 0, "magnetic_order": "none"}, "notes_on_the_results": {"notes": ["The Born charges, as means over directions and each element's atoms, are 2.54 for Sr, 5.31 for Ta and −2.35 for O. A line's dipole needn't follow from the mean Born charges, since their principal values run from 1.92 to 2.96 for Sr, from 3.82 to 6.12 for Ta and from −3.83 to −1.15 for O."]}, "run_times": {"this_property": ["r²SCAN DFPT Γ-point phonons, permittivity and Born charges with their ground state (38 atoms, 16 k-points, further k-points of its own for the field's response): 9.2 min on 16 vCPUs (Intel Xeon)."]}}